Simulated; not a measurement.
{"title": "The binding of Mn–O pairs in NiAl", "host": {"structure": "CsCl type", "space_group": "Pm-3m (221)", "sites_in_the_supercell": 108, "its_shortest_side_Å": 12.1}, "method": "Plane-wave PAW DFT in VASP 6.6.1, at 0 K and with no zero-point energy, in one periodic supercell of the ideal crystal. The learned potential PET-MAD proposed starts, and r²SCAN relaxed them. PBEsol and RPBE are single points on those structures, scaled to each one's own volume, and might themselves prefer others. All three share r²SCAN's corrections for a denser k-mesh and for elastic images. Relaxations were at a fixed lattice, at 420 eV on a 2×2×2 Γ-centred mesh. The pairs' began shaken, and any symmetry that they nearly ended with was then made exact. The guests' values are from final single points at 500 eV, on a 4×4×4 Γ-centred mesh, with Gaussian smearing of 0.2 eV extrapolated to none. The denser mesh is 6×6×6 Γ-centred, with r²SCAN's density held, so VASP warns of its stress and forces, which aren't used. The potential relaxed 18 placings of the pair, and r²SCAN 3 of those: the nearest few, and the potential's lowest. So a lower form, or a bound one further apart, can have been missed. Sites are compared without the correction for images, with each of the host's elements equally far under its pure form, and another composition can favour another site. Alone, Mn was relaxed with spin. The pairs were relaxed with spin, from one set of starting moments. A run with spin began with a few cycles of PBEsol+U, which aren't meant to converge, so that its moments started full. No value has a U.", "definitions": "A binding energy is the total energy of the two lone guests' cells, less that of the pair's cell and the perfect one, so it's positive where they attract. It's corrected for each cell's elastic energy with its periodic images, by point dipoles in an anisotropic continuum, from r²SCAN's stresses and stiffness in all three methods. Each guest is on the site that r²SCAN found lowest for it alone, of those listed as tried, and may shift in a pair. Only the lowest place of each sort is given, and another, such as a second kind of void, can lie within 0.03 eV. The host lacks only the atoms that the guests replace. No further vacancy, antisite or third guest takes part, and nothing precipitates, though any of those may lie far lower. Spins are collinear, with no spin–orbit coupling. A relaxation volume is that by which the free crystal would swell, and a moment is that in the atom's own sphere. A guest's neighbours are the host's atoms up to 0.35 Å beyond its nearest. A lone guest's offset of under 0.1 Å from its site may only be left from a shaken start.", "lab_check": "Pairs in compounds haven't been checked against measurements.", "known_errors": "The cell's size is probably the largest error. Going from 108 to 256 atoms moved r²SCAN's binding energy of the closest pair by 0.004 eV (2%) for Al–Al in Cu and 0.005 (10%) for Cu–Cu in Al, but by 0.08 (48%) for Ti–O in Al, whose greatest fell by 0.06 (60%). So one of under about 0.1 eV may be the cell's, even where the methods agree. Relaxing at the coarser settings can leave 0.02 eV, which is 20% of a weak binding of 0.1 eV. In five cases, denser meshes moved r²SCAN's by up to 0.024 eV (at most 14% of a case's largest), and the other two methods', with the shared correction, by up to 0.04 (at most 42%). In two, a higher cutoff with harder datasets moved them by up to 0.008 eV (5%). Those tests moved a lone guest's relaxation volume by up to 1.3 Å³ (20%). A harder search with the same potential, from another seed, found no lower pair in 6 of 6 cases. All these tests were in Al or Cu, but for one of the self-consistent mesh in Mo. Halving the smearing moves a binding energy by 0.005 eV on average (5% of a weak one), and by up to 0.025. No second code has repeated these values.", "host's_volume_per_atom_Å³": {"r²SCAN": 11.72, "PBEsol": 11.73, "RPBE": 12.4}, "lone_guests_in_r²SCAN": {"Mn": {"site": "in place of Al", "other_sites_tried_eV_above_it": {"in place of Ni": 0.54}, "neighbours_Å": "8 Ni at 2.51, 6 Al at 2.85", "off_its_site_Å": 0.0, "Bader_charge": 0.59, "moment_μB": 3.78, "relaxation_volume_Å³": 1.1, "principal_elastic_dipoles_eV": [1.2, 1.2, 1.2]}, "O": {"site": "off-centre in a vacancy of Ni", "other_sites_tried_eV_above_it": {"off-centre in a vacancy of Al": 2.43, "between the sites": 1.11}, "neighbours_Å": "4 Al at 1.98, 1 Ni at 1.98", "off_its_site_Å": 1.17, "Bader_charge": -1.71, "relaxation_volume_Å³": 0.8, "principal_elastic_dipoles_eV": [0.3, 0.3, 2.2]}}, "pairs": [{"distance_Å": 2.11, "binding_energy_eV": {"r²SCAN": 0.152, "PBEsol": 0.085, "RPBE": 0.1}, "of_which_the_corrections_eV": {"for_images": 0.001, "to_the_densest_mesh": 0.005}, "r²SCAN": {"their_sites'_distance_Å": 2.48, "shared_neighbours": 3, "change_in_relaxation_volume_Å³": 0.4, "host's_largest_move_Å": 0.29, "Mn": {"neighbours_Å": "1 Ni at 2.50, 2 Ni at 2.53, 3 Ni at 2.54, 1 Ni at 2.65, 2 Al at 2.78, 1 Al at 2.79", "off_its_site_Å": 0.04, "Bader_charge": 0.71, "moment_μB": 3.83}, "O": {"neighbours_Å": "1 Al at 1.91, 2 Al at 1.95, 1 Ni at 1.97", "off_its_site_Å": 1.2, "Bader_charge": -1.62, "moment_μB": 0.03}}}, {"distance_Å": 3.24, "binding_energy_eV": {"r²SCAN": 0.025, "PBEsol": -0.034, "RPBE": 0.001}, "of_which_the_corrections_eV": {"for_images": 0.0, "to_the_densest_mesh": 0.004}, "r²SCAN": {"their_sites'_distance_Å": 2.48, "shared_neighbours": 1, "change_in_relaxation_volume_Å³": 0.0, "host's_largest_move_Å": 0.29, "Mn": {"neighbours_Å": "1 Ni at 2.50, 3 Ni at 2.51, 2 Ni at 2.54, 1 Ni at 2.56, 1 Al at 2.77, 2 Al at 2.79", "off_its_site_Å": 0.06, "Bader_charge": 0.57, "moment_μB": 3.86}, "O": {"neighbours_Å": "4 Al at 1.98, 1 Ni at 1.98", "off_its_site_Å": 1.17, "Bader_charge": -1.71, "moment_μB": 0.0}}}, {"distance_Å": 4.52, "binding_energy_eV": {"r²SCAN": 0.001, "PBEsol": 0.015, "RPBE": 0.01}, "of_which_the_corrections_eV": {"for_images": 0.001, "to_the_densest_mesh": 0.006}, "r²SCAN": {"their_sites'_distance_Å": 4.75, "shared_neighbours": 0, "change_in_relaxation_volume_Å³": 0.0, "host's_largest_move_Å": 0.29, "Mn": {"neighbours_Å": "1 Ni at 2.48, 3 Ni at 2.50, 4 Ni at 2.51", "off_its_site_Å": 0.0, "Bader_charge": 0.59, "moment_μB": 3.77}, "O": {"neighbours_Å": "2 Al at 1.97, 1 Al at 1.98, 1 Ni at 1.98, 1 Al at 1.99", "off_its_site_Å": 1.17, "Bader_charge": -1.71, "moment_μB": 0.0}}}], "greatest_binding_energy_of_these_eV": {"r²SCAN": 0.152, "PBEsol": 0.085, "RPBE": 0.1}, "the_methods'_agreement": {"the_closest_form": "attracts in r²SCAN, PBEsol and RPBE", "each_method's_lowest_form": "attracts in r²SCAN, PBEsol and RPBE", "methods_that_prefer_another_form_than_r²SCAN's_by_over_0.02_eV": "none"}, "pairing_constant": {"about": "The number of pairs over the product of the lone guests' numbers, all three counted per host atom, in a dilute solution at equilibrium. It's summed over the listed forms that bind, each by its number of orientations, and has no vibrational or magnetic entropy, so it's good only to an order of magnitude at best. It's less sure where a lone guest rattles on its site, as F does in Cu, whose 24 orientations could as well count as one. The guests may not move fast enough to reach it.", "log10_at_100_°C": {"r²SCAN": 3.0, "PBEsol": 2.1, "RPBE": 2.3}, "log10_at_400_°C": {"r²SCAN": 2.1, "PBEsol": 1.7, "RPBE": 1.9}}, "atoms_near_r²SCAN's_lowest_pair_Å": "Mn 0.00 0.00 0.00; O -1.49 -1.49 -0.20; Al -2.83 -2.83 0.00; Al -0.04 -2.78 -0.01; Al -2.78 -0.04 -0.01; Ni -1.40 -1.40 1.76; Ni 1.46 1.46 -1.41; Ni -1.45 1.46 1.48; Ni 1.46 -1.45 1.48; Ni 1.46 1.46 1.47; Ni 1.53 -1.44 -1.42; Ni -1.44 1.53 -1.42; Al 0.00 0.00 -2.79; Al 2.86 0.01 0.04; Al 0.01 2.86 0.04; Al 0.05 0.05 2.91; Ni -1.41 -4.36 -1.41; Ni -4.36 -1.41 -1.41; Al -2.83 -2.83 -2.82; Ni -4.28 -1.41 1.45; Ni -1.41 -4.28 1.45; Al 0.00 -2.83 -2.82; Al -2.83 0.00 -2.82", "doubts": ["Some of these results are doubtful; see the notes after them."], "notes_on_the_results": {"doubts": ["Alone, O is in effect an interstitial bound to a vacancy, so part of a binding may be to the vacancy."]}, "run_times": ["a reference's energy against its size, by r²SCAN in VASP, 3 runs (2 to 4 atoms): 86 to 297 s each on 32 vCPUs (AMD EPYC).", "a reference's energy against its size, by PBEsol in VASP (2 atoms): 44 s on 32 vCPUs (AMD EPYC).", "a reference's energy against its size, by RPBE in VASP (2 atoms): 51 s on 32 vCPUs (AMD EPYC).", "a relaxation by r²SCAN at the quick settings, in VASP, 14 runs (108 to 109 atoms): 941 to 16,921 s each on 32 vCPUs (AMD EPYC, Intel Xeon).", "the strained host, for its stiffness, by r²SCAN in VASP, 6 runs (2 atoms): 2,172 to 2,793 s each on 32 vCPUs (AMD EPYC, Intel Xeon).", "tests of the perfect cell for a distortion and a moment, by r²SCAN in VASP (108 atoms): 7,415 s on 32 vCPUs (AMD EPYC).", "a single point by r²SCAN at the final settings, and on a denser mesh with its density held, in VASP, 11 runs (108 to 109 atoms): 1,847 to 37,173 s each on 32 vCPUs (AMD EPYC, Intel Xeon).", "a search with the learned potential PET-MAD, 9 runs: 28 to 177 s each on 8 vCPUs (AMD EPYC, Intel Xeon).", "a single point by PBEsol at the final settings, in VASP, 6 runs (108 atoms): 435 to 16,625 s each on 32 vCPUs (AMD EPYC, Intel Xeon).", "a single point by RPBE at the final settings, in VASP, 6 runs (108 atoms): 656 to 11,647 s each on 32 vCPUs (AMD EPYC, Intel Xeon)."]}